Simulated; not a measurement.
{"material": "Pnma SnSe(100) on Pnma SrCaSi(001)", "family": "junctions of semiconductors and insulators", "design": {"substrate": "SrCaSi", "film": "SnSe", "fit": 1}, "method": "One abrupt interface between two stoichiometric slabs in vacuum, at 0 K, with the film strained to the substrate. Indices are on the axes of each space group's standard setting. Each crystal was relaxed beforehand in r²SCAN+rVV10 in VASP. The learned potential PET-MAD ranked its faces and endings, and with D3 chose the arrangement, and but for magnetic metals and some other magnets set the film's thinning and inner displacements and each slab's far face, which DFT holds as they are. r²SCAN+rVV10 in our DFT code (PAW, 480 eV, dipole correction) relaxed up to 6 Å on each side of the interface, and the same atoms of each slab alone, for up to three pairs of endings. The values are those of the pair with the highest work of separation less the cost of its two cuts, which is the potential's less what the bare slabs gain in DFT. Band edges are those of the unstrained bulk crystals in HSE06, plus any spin–orbit shift from r²SCAN in VASP, lined up by the atoms' potentials in each slab's middle, and followed to the interface along any field there.", "check_against_measurements": {"summary": "The valence offsets were compared with published measurements on 103 pairs, whatever face was measured, and the conduction offsets on 40, many of them derived from measured gaps. They were 0.91 and 0.93 eV off (root mean square). Half of the valence offsets were within 0.38 eV, but 19 missed by over 1 eV, and the worst by 3.9 eV. Sorted afterwards, those with a face that is said to be made neutral by a partly filled plane, or with a warning of a field, did no better than predicting no change, and those with a gap of over 6 eV were about 1.2 eV off. The work and the dipole are unchecked. About a fifth of the library was added after this comparison: most of its magnets, ordered alloys and semimetals, every crystal of over 24 atoms, and those with Pr, Nd or a noble gas.", "properties": {"valence offset": {"bar": "missed, with a mean error in a change of 0.92 eV, against a bar of 0.35 and 1.76 for predicting no change", "least_change_taken_as_resolved": "0.95 eV"}, "conduction offset": {"bar": "missed, with a mean error in a change of 0.70 eV, against a bar of 0.35 and 1.42 for predicting no change", "least_change_taken_as_resolved": "0.95 eV"}}}, "warnings": ["Nothing tests how far the two crystals would react in time, or whether this interface could be grown. Other faces, endings or oxygen contents can give very different values."], "substrate": {"formula": "SrCaSi", "space_group": "Pnma", "lattice_lengths_A": [8.066, 4.911, 9.105], "face": "(001)", "cells_in_the_ending": 1, "outer_planes_before_relaxing": "Sr, CaSi at 0.8 Å, CaSi at 2.5 Å", "on_the_relaxed_bare_face": "each element's outermost atom lies at a depth of 0.0 Å for Sr, 0.8 Å for Si and 0.8 Å for Ca", "hse06_gap_eV": 0.84, "r2scan_rvv10_gap_without_spin_orbit_coupling_eV": 0.67, "spin_orbit_coupling_included": true, "bare_ionisation_energy_eV": 2.72, "bare_electron_affinity_eV": 1.88}, "film": {"formula": "SnSe", "space_group": "Pnma", "lattice_lengths_A": [11.486, 4.112, 4.608], "face": "(100)", "cells_in_the_ending": 1, "outer_planes_before_relaxing": "Sn, Se at 0.3 Å, Se at 2.7 Å", "on_the_relaxed_bare_face": "each element's outermost atom lies at a depth of 0.0 Å for Sn and 0.3 Å for Se", "note": "The lattice lengths are the unstrained crystal's, and the bare levels the strained film's.", "hse06_gap_eV": 0.98, "r2scan_rvv10_gap_without_spin_orbit_coupling_eV": 0.84, "spin_orbit_coupling_included": true, "bare_ionisation_energy_eV": 4.77, "bare_electron_affinity_eV": 3.79}, "fit": "4 cells of SnSe(100) on 2 of SrCaSi(001), with [001] along [1-10], in 79.2 Å² and 124 atoms; the film is strained by +4.6% and −0.1% in the plane and −1.3% along its normal", "values": {"valence_offset_eV": -0.76, "conduction_offset_eV": -0.61, "work_of_separation_J_per_m2": 0.98, "shortest_distance_across_A": 2.57, "interface_dipole_eV": 1.3, "alignment": "staggered (type II), with the lower conduction edge in SnSe and the higher valence edge in SrCaSi"}, "standard_errors": {}, "definitions": {"valence_offset_eV": "The film's valence edge less the substrate's.", "conduction_offset_eV": "The film's conduction edge less the substrate's.", "work_of_separation_J_per_m2": "The energy to part the interface into two relaxed slabs, with the film still strained.", "shortest_distance_across_A": "The shortest distance between an atom of the substrate and one of the film.", "interface_dipole_eV": "How far joining raises the film's levels against the substrate's, from where a common vacuum level puts them."}, "search": ["the learned potential PET-MAD, with D3's dispersion, relaxed 32 placings, and has a work of separation of 1.11 J/m² for this one", "SrCaSi ends, before relaxing and in one cell of its face, in Sr, CaSi at 0.8 Å, CaSi at 2.5 Å", "SnSe ends, before relaxing and in one cell of its face, in Sn, Se at 0.3 Å, Se at 2.7 Å"], "other_endings": [], "bonding": "shortest distance across 2.57 Å (Sn–Si, the film's atom first); contacts within 1.17 times their covalent radii and 0.7 Å of both atoms' shortest: Sn–Si 2.5 per nm² at 2.57–2.65 Å, Se–Sr 5.0 per nm² at 3.01–3.65 Å, Se–Ca 3.8 per nm² at 3.02–3.44 Å, Sn–Ca 1.3 per nm² at 3.19 Å, Sn–Sr 2.5 per nm² at 3.20–3.23 Å", "structure": {"cell_A": [[4.911, 8.066, 0.0], [-4.911, 8.066, 0.0], [0.0, 0.0, 57.6]], "symbols": "Sr Si Ca Ca Si Sr Sr Si Ca Ca Si Sr Sr Si Ca Ca Si Sr Sr Si Ca Ca Si Sr Sr Si Ca Ca Si Sr Sr Si Ca Ca Si Sr Sr Si Ca Ca Si Sr Sr Si Ca Ca Si Sr Sr Si Ca Ca Si Sr Sr Si Ca Ca Si Sr Sn Se Se Sn Sn Se Se Sn Sn Se Se Sn Sn Se Se Sn Sn Se Se Sn Sn Se Se Sn Sn Se Se Sn Sn Se Se Sn Sn Se Se Sn Sn Se Se Sn Sn Se Se Sn Sn Se Se Sn Sn Se Se Sn Sn Se Se Sn Sn Se Se Sn Sn Se Se Sn", "substrate_atoms": 60, "positions_from_the_learned_potential_A": [[-1.23, 11.8, 7.02], [-3.68, 10.04, 7.83], [1.22, 7.08, 7.84], [-1.23, 9.2, 9.29], [3.68, 6.14, 9.45], [1.23, 3.94, 10.23], [1.23, 7.95, 11.51], [-1.23, 10.22, 12.18], [-1.23, 13.29, 12.47], [1.23, 2.84, 13.82], [1.23, 5.91, 14.11], [-1.23, 8.24, 14.78], [-1.23, 12.27, 16.07], [-3.68, 9.95, 16.73], [1.23, 6.87, 17.03], [-1.23, 9.26, 18.37], [3.68, 6.19, 18.67], [1.23, 3.86, 19.33], [1.23, 7.89, 20.62], [-1.23, 10.22, 21.29], [-1.23, 13.29, 21.58], [1.23, 2.84, 22.93], [1.23, 5.91, 23.22], [-1.2, 8.2, 23.95], [-1.24, 12.13, 25.1], [-3.71, 10.03, 25.89], [1.25, 6.87, 26.09], [-1.17, 9.26, 27.65], [-1.2, 14.07, 27.38], [1.05, 3.84, 28.53], [-1.23, 3.73, 7.02], [1.23, 10.04, 7.83], [-3.69, 7.08, 7.84], [3.68, 9.2, 9.29], [-1.23, 6.14, 9.45], [1.23, 12.0, 10.23], [-3.68, 7.95, 11.51], [-1.23, 2.15, 12.18], [-1.23, 5.22, 12.47], [1.23, 10.91, 13.82], [1.23, 13.98, 14.11], [3.68, 8.24, 14.78], [-1.23, 4.21, 16.07], [1.23, 9.95, 16.73], [-3.68, 6.87, 17.03], [3.68, 9.26, 18.37], [-1.23, 6.19, 18.67], [1.23, 11.93, 19.33], [-3.68, 7.89, 20.62], [-1.23, 2.15, 21.29], [-1.23, 5.22, 21.58], [1.23, 10.91, 22.93], [1.23, 13.98, 23.22], [3.66, 8.25, 23.96], [-1.19, 4.1, 25.14], [1.25, 9.93, 25.85], [-3.71, 7.08, 26.1], [3.41, 8.98, 27.94], [-1.22, 6.25, 27.39], [1.42, 12.31, 28.16], [2.53, 8.9, 50.58], [3.48, 6.3, 50.29], [2.87, 9.32, 47.91], [3.14, 5.86, 47.61], [1.88, 7.89, 44.91], [2.15, 4.4, 44.55], [1.54, 7.43, 42.2], [2.49, 4.87, 41.84], [2.47, 8.87, 39.23], [3.43, 6.31, 38.88], [2.81, 9.33, 36.52], [3.08, 5.84, 36.17], [1.9, 7.81, 33.39], [2.09, 4.55, 33.03], [1.62, 7.73, 30.56], [3.38, 5.58, 29.91], [0.07, 4.86, 50.58], [1.03, 2.27, 50.29], [0.41, 5.29, 47.91], [0.69, 1.83, 47.61], [-0.57, 3.86, 44.91], [4.61, 8.43, 44.55], [-0.92, 3.39, 42.2], [0.04, 0.84, 41.84], [0.01, 4.84, 39.23], [0.97, 2.28, 38.88], [0.35, 5.3, 36.52], [0.62, 1.8, 36.17], [-0.41, 4.16, 33.92], [-0.25, 0.49, 33.19], [-1.35, 3.04, 30.11], [0.2, 0.43, 30.58], [-3.61, 6.88, 50.58], [2.26, 12.35, 50.29], [-3.27, 7.3, 47.91], [1.91, 11.91, 47.61], [0.65, 13.94, 44.91], [0.92, 10.45, 44.55], [0.31, 13.48, 42.2], [1.26, 10.92, 41.84], [-3.67, 6.86, 39.23], [2.2, 12.36, 38.88], [-3.33, 7.31, 36.52], [1.85, 11.89, 36.17], [0.93, 14.12, 33.76], [0.88, 10.49, 33.23], [0.97, 13.79, 30.87], [0.94, 10.34, 30.65], [-1.16, 10.91, 50.58], [-0.2, 8.32, 50.29], [-0.82, 11.34, 47.91], [-0.54, 7.87, 47.61], [-1.8, 9.91, 44.91], [-1.53, 6.42, 44.55], [-2.15, 9.44, 42.2], [-1.19, 6.89, 41.84], [-1.22, 10.89, 39.23], [-0.26, 8.33, 38.88], [-0.87, 11.35, 36.52], [-0.6, 7.85, 36.17], [-1.91, 10.12, 33.48], [-1.35, 6.63, 33.35], [-2.2, 9.51, 30.43], [-1.25, 6.6, 30.02]], "relaxed_positions_A": [[-1.23, 11.8, 7.02], [-3.68, 10.04, 7.83], [1.22, 7.08, 7.84], [-1.23, 9.2, 9.29], [3.68, 6.14, 9.45], [1.23, 3.94, 10.23], [1.23, 7.95, 11.51], [-1.23, 10.22, 12.18], [-1.23, 13.29, 12.47], [1.23, 2.84, 13.82], [1.23, 5.91, 14.11], [-1.23, 8.24, 14.78], [-1.23, 12.27, 16.07], [-3.68, 9.95, 16.73], [1.23, 6.87, 17.03], [-1.23, 9.26, 18.37], [3.68, 6.19, 18.67], [1.23, 3.86, 19.33], [1.23, 7.89, 20.62], [-1.23, 10.22, 21.29], [-1.23, 13.29, 21.58], [1.23, 2.84, 22.93], [1.23, 5.91, 23.22], [-1.2, 8.21, 23.93], [-1.25, 12.15, 25.09], [-3.73, 10.03, 25.9], [1.25, 6.89, 26.07], [-1.17, 9.29, 27.66], [-1.2, 14.07, 27.42], [0.98, 3.86, 28.47], [-1.23, 3.73, 7.02], [1.23, 10.04, 7.83], [-3.69, 7.08, 7.84], [3.68, 9.2, 9.29], [-1.23, 6.14, 9.45], [1.23, 12.0, 10.23], [-3.68, 7.95, 11.51], [-1.23, 2.15, 12.18], [-1.23, 5.22, 12.47], [1.23, 10.91, 13.82], [1.23, 13.98, 14.11], [3.68, 8.24, 14.78], [-1.23, 4.21, 16.07], [1.23, 9.95, 16.73], [-3.68, 6.87, 17.03], [3.68, 9.26, 18.37], [-1.23, 6.19, 18.67], [1.23, 11.93, 19.33], [-3.68, 7.89, 20.62], [-1.23, 2.15, 21.29], [-1.23, 5.22, 21.58], [1.23, 10.91, 22.93], [1.23, 13.98, 23.22], [3.66, 8.26, 23.92], [-1.2, 4.13, 25.1], [1.26, 9.95, 25.87], [-3.7, 7.09, 26.08], [3.4, 9.01, 27.9], [-1.21, 6.28, 27.4], [1.43, 12.33, 28.16], [2.55, 8.89, 50.58], [3.51, 6.29, 50.29], [2.89, 9.31, 47.91], [3.16, 5.85, 47.61], [1.9, 7.88, 44.91], [2.17, 4.39, 44.55], [1.56, 7.42, 42.2], [2.51, 4.86, 41.84], [2.49, 8.86, 39.23], [3.45, 6.3, 38.88], [2.83, 9.32, 36.52], [3.1, 5.83, 36.17], [1.92, 7.77, 33.34], [2.13, 4.55, 33.1], [1.68, 7.7, 30.58], [3.36, 5.46, 29.9], [0.09, 4.85, 50.58], [1.05, 2.26, 50.29], [0.43, 5.28, 47.91], [0.71, 1.82, 47.61], [-0.55, 3.85, 44.91], [4.63, 8.43, 44.55], [-0.9, 3.38, 42.2], [0.06, 0.83, 41.84], [0.03, 4.83, 39.23], [0.99, 2.27, 38.88], [0.38, 5.29, 36.52], [0.65, 1.8, 36.17], [-0.38, 4.17, 33.91], [-0.24, 0.45, 33.16], [-1.33, 3.03, 30.19], [0.24, 0.36, 30.51], [-3.59, 6.87, 50.58], [2.28, 12.34, 50.29], [-3.25, 7.29, 47.91], [1.94, 11.9, 47.61], [0.68, 13.93, 44.91], [0.95, 10.44, 44.55], [0.33, 13.47, 42.2], [1.29, 10.91, 41.84], [-3.65, 6.85, 39.23], [2.22, 12.35, 38.88], [-3.31, 7.3, 36.52], [1.87, 11.88, 36.17], [0.93, 14.09, 33.71], [0.82, 10.44, 33.24], [0.95, 13.75, 30.9], [0.98, 10.32, 30.64], [-1.13, 10.9, 50.58], [-0.18, 8.31, 50.29], [-0.8, 11.33, 47.91], [-0.52, 7.86, 47.61], [-1.78, 9.9, 44.91], [-1.51, 6.41, 44.55], [-2.12, 9.43, 42.2], [-1.17, 6.88, 41.84], [-1.2, 10.88, 39.23], [-0.24, 8.32, 38.88], [-0.85, 11.34, 36.52], [-0.58, 7.84, 36.17], [-1.94, 10.03, 33.36], [-1.34, 6.64, 33.4], [-2.18, 9.45, 30.5], [-1.17, 6.53, 30.04]], "largest_force_eV_per_A": 0.026}, "run_times": ["structure search with the learned potential PET-MAD and D3 (124 atoms): 265 s on 16 vCPUs (AMD EPYC).", "r²SCAN+rVV10 potentials and edges of a bulk crystal in our DFT code, 2 runs (8 to 12 atoms): 6 to 18 s each on 16 vCPUs (AMD EPYC).", "HSE06 band edges of a bulk crystal in our DFT code, 2 runs (8 to 12 atoms): 9 to 15 s each on 16 vCPUs (AMD EPYC).", "r²SCAN+rVV10 relaxation of a slab in our DFT code, 3 runs (60 to 124 atoms): 38 to 303 s each on 16 vCPUs (AMD EPYC, Intel Xeon).", "r²SCAN+rVV10 single point of a slab in our DFT code, 3 runs (60 to 124 atoms): 70 to 384 s each on 16 vCPUs (AMD EPYC, Intel Xeon)."]}